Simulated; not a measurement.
{"formula": "YAl5", "space_group": "P6_322", "property": "Bader charges", "method": {"name": "r²SCAN, with Bader's analysis of the density", "program": "our DFT code", "known_error": "In our tests on over 100 crystals, our DFT code's and VASP's mean charges of an element differed by 0.01 e in the median, and by about 0.3 e at most, in perchlorates, where our DFT code's match a calculation with all the electrons."}, "notes": ["Sites are numbered by element in the order of the structure's list, and are given only where an element's atoms differ by 0.05 e or more.", "A Bader charge is not an oxidation state: in a salt it's usually smaller, and in an alloy it also counts how the atoms share the space.", "Our own script averages the atoms' charges, and gives any maximum of the density on a bond between two like atoms of a non-metal or metalloid to those atoms.", "Electrons between the atoms, as in an electride, count as an atom's unless the density has a maximum there."], "structure": {"cell": {"a": 5.381, "c": 17.575}, "sites": [["Y", "4f", "1/3", "2/3", 0.1502], ["Al", "4e", 0, 0, 0.1126], ["Al", "4f", "1/3", "2/3", 0.6208], ["Al", "6g", 0.6387, 0, 0], ["Al", "6h", 0.8345, 0.669, 0.25]], "relaxed_in": "r²SCAN", "starting_structure": "a guess, made by putting other elements into another crystal's structure, and relaxing or resizing it with learned potentials"}, "values": {"mean_charges_e": {"Y": 1.41, "Al": -0.28}, "charges_of_unlike_sites_e": {"Al1": -0.06, "Al2": -0.33, "Al3": -0.27, "Al4": -0.4}, "mean_basin_volumes_Å3": {"Y": 16.1, "Al": 18.8}}, "ground_state": {"method": "r²SCAN", "program": "our DFT code", "energy_above_hull_meV_per_atom": 41, "magnetic_order": "none"}, "run_times": {"this_property": ["Our DFT code, r²SCAN single point with Bader charges (24 atoms, 243 k-points): 13 s on 16 vCPUs (AMD EPYC)."]}}